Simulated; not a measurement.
{"formula": "Mn4Pt15Ga", "space_group": "P4/mmm", "property": "orbital make-up of the electronic states", "method": {"name": "r²SCAN, with Löwdin's projections of the states", "program": "our DFT code", "known_error": "In our tests on 61 crystals, our DFT code and VASP agreed within 0.05 eV on a centre and 1 point on a share nine times in ten, but another choice of orbitals often changes a share by 10 to 60% of itself, and typically moves a centre by 0.1 eV, or by 0.3 for an early metal's d and 0.7 for a metal's p."}, "notes": ["Our DFT code projects the states on free atoms' orbitals, made orthogonal by Löwdin's method, and our own script averages over energy, so counts and shares are approximate.", "A shell's centre is the mean energy of the middle 80% of its filled states, over all its element's atoms, and its marks are the means around their 10% and 90% points. Its count includes its share of the bonds, so a formally empty shell has one too.", "Energies are from the Fermi level, and states are counted down to −12 eV, or −17 for Ga 4s and Ga 4p. A shell may have gaps between its marks, so its centre is a mean and needn't be a level. Weight in a distant band can pull a mark far out, and the centre too.", "Densities of states are of both spins, and are converged to about 5%, except beside narrow peaks and in dips. Those at the Fermi level are averaged over about 0.1 eV, so beside a steep edge they take in its tail.", "The rest of the states lies in shells that aren't named, such as most elements' outer s, or in no orbital, as between the atoms. Most metals' empty p shells aren't projected on, so their neighbours' counts and shares take in part of that weight.", "These states are calculated without spin–orbit coupling, which would split Pt 5d.", "The remaining notes are on the crystal's structure and ground state.", "r²SCAN can give a metal moments that are too large, or that the real one lacks, and can choose the wrong order."], "structure": {"cell": {"a": 3.912, "c": 19.519}, "sites": [["Mn", "2g", 0, 0, 0.1998], ["Mn", "2g", 0, 0, 0.4], ["Pt", "1c", 0.5, 0.5, 0], ["Pt", "2e", 0, 0.5, 0.5], ["Pt", "2h", 0.5, 0.5, 0.1996], ["Pt", "2h", 0.5, 0.5, 0.4001], ["Pt", "4i", 0, 0.5, 0.0997], ["Pt", "4i", 0, 0.5, 0.2999], ["Ga", "1a", 0, 0, 0]], "relaxed_in": "r²SCAN", "starting_structure": "a guess, made by putting other elements into another crystal's structure, and relaxing or resizing it with learned potentials"}, "values": {"filled_shells": {"Mn 3d": {"electrons_per_atom": 5.5, "centre_eV": -2.85, "lower_mark_eV": -5.2, "upper_mark_eV": -0.9}, "Pt 5d": {"electrons_per_atom": 9.0, "centre_eV": -3.47, "lower_mark_eV": -6.0, "upper_mark_eV": -1.0}, "Ga 4s": {"electrons_per_atom": 1.3, "centre_eV": -7.05, "lower_mark_eV": -9.9, "upper_mark_eV": -0.8}, "Ga 4p": {"electrons_per_atom": 2.2, "centre_eV": -5.0, "lower_mark_eV": -7.9, "upper_mark_eV": -1.6}}, "states_at_the_fermi_level_per_eV_per_atom": 0.74, "mean_states_per_eV_per_atom_in_ranges_from_the_fermi_level": {"−1.5 to 0 eV": 1.01, "−0.3 to 0 eV": 0.7, "0 to 0.3 eV": 0.68, "0 to 1.5 eV": 0.32}, "shares_at_the_fermi_level_percent": {"Pt 5d": 81, "Mn 3d": 6, "Ga 4s": 1, "Ga 4p": 1, "the rest": 11}, "states_at_the_fermi_level_per_eV_per_atom_of_its_element": {"Mn 3d": 0.21, "Pt 5d": 0.8, "Ga 4s": 0.13, "Ga 4p": 0.097}}, "ground_state": {"method": "r²SCAN", "program": "our DFT code", "energy_above_hull_meV_per_atom": 6, "magnetic_order": "ferromagnetic"}, "notes_on_the_results": {"notes": ["Within 1.5 eV of the Fermi level the density of states, per eV and atom and averaged over about 0.1 eV, is highest (1.43) at −0.85 eV. Within 1.5 eV of the Fermi level it is lowest (0.13) at +1.10 eV."]}, "run_times": {"this_property": ["Our DFT code, r²SCAN single point with density of states (20 atoms, 243 k-points, 1,156-point k-mesh for the density of states, spin-polarised): 74 s on 16 vCPUs (AMD EPYC)."]}}